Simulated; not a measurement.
{"material": "Fm-3m CaS(100) on Pnma GdScO₃(001)", "family": "junctions of semiconductors and insulators", "design": {"substrate": "GdScO3", "film": "CaS", "fit": 1}, "method": "One abrupt interface between two stoichiometric slabs in vacuum, at 0 K, with the film strained to the substrate. Indices are on the axes of each space group's standard setting. Each crystal was relaxed beforehand in r²SCAN+rVV10 in VASP. The learned potential PET-MAD ranked its faces and endings, and with D3 chose the arrangement, and but for magnetic metals and some other magnets set the film's thinning and inner displacements and each slab's far face, which DFT holds as they are. r²SCAN+rVV10 in our DFT code (PAW, 480 eV, dipole correction) relaxed up to 6 Å on each side of the interface, and the same atoms of each slab alone, for up to three pairs of endings. The values are those of the pair with the highest work of separation less the cost of its two cuts, which is the potential's less what the bare slabs gain in DFT. Band edges are those of the unstrained bulk crystals in HSE06, plus any spin–orbit shift from r²SCAN in VASP, lined up by the atoms' potentials in each slab's middle, and followed to the interface along any field there.", "check_against_measurements": {"summary": "The valence offsets were compared with published measurements on 103 pairs, whatever face was measured, and the conduction offsets on 40, many of them derived from measured gaps. They were 0.91 and 0.93 eV off (root mean square). Half of the valence offsets were within 0.38 eV, but 19 missed by over 1 eV, and the worst by 3.9 eV. Sorted afterwards, those with a face that is said to be made neutral by a partly filled plane, or with a warning of a field, did no better than predicting no change, and those with a gap of over 6 eV were about 1.2 eV off. The work and the dipole are unchecked. About a fifth of the library was added after this comparison: most of its magnets, ordered alloys and semimetals, every crystal of over 24 atoms, and those with Pr, Nd or a noble gas.", "properties": {"valence offset": {"bar": "missed, with a mean error in a change of 0.92 eV, against a bar of 0.35 and 1.76 for predicting no change", "least_change_taken_as_resolved": "0.95 eV"}, "conduction offset": {"bar": "missed, with a mean error in a change of 0.70 eV, against a bar of 0.35 and 1.42 for predicting no change", "least_change_taken_as_resolved": "0.95 eV"}}}, "known_limit": "Where our DFT code holds a lanthanide's 4f shell in the core, it uses pslibrary's PAW files with an added f projector. That projector was set by agreement with VASP, so a repeat in VASP isn't wholly independent. Our DFT code often warns that a k-mesh, which is shifted off Γ, lacks the crystal's symmetry. For 107 bulk crystals with that warning, the HSE06 gaps were within 0.1 eV of VASP's. Its effect on the slabs is untested.", "warnings": ["The 4f electrons of Gd are held in the core, as for a trivalent atom, by pslibrary's PAW files with an added f projector that was set by agreement with VASP.", "Nothing tests how far the two crystals would react in time, or whether this interface could be grown. Other faces, endings or oxygen contents can give very different values."], "substrate": {"formula": "GdScO3", "space_group": "Pnma", "lattice_lengths_A": [5.74, 7.91, 5.451], "face": "(001)", "cells_in_the_ending": 1, "outer_planes_before_relaxing": "O₂, O at 0.4 Å, Gd₂Sc₂ at 1.0 Å, O at 1.7 Å", "on_the_relaxed_bare_face": "each element's outermost atom lies at a depth of 0.0 Å for O, 0.5 Å for Gd and 0.8 Å for Sc", "hse06_gap_eV": 6.28, "r2scan_rvv10_gap_without_spin_orbit_coupling_eV": 5.03, "spin_orbit_coupling_included": true, "bare_ionisation_energy_eV": 6.62, "bare_electron_affinity_eV": 0.34}, "film": {"formula": "CaS", "space_group": "Fm-3m", "lattice_lengths_A": [5.684, 5.684, 5.684], "face": "(100)", "cells_in_the_ending": 1, "outer_planes_before_relaxing": "CaS, CaS at 2.8 Å", "on_the_relaxed_bare_face": "each element's outermost atom lies at a depth of 0.0 Å for S and 0.1 Å for Ca", "note": "The lattice lengths are the unstrained crystal's, and the bare levels the strained film's.", "hse06_gap_eV": 3.4, "r2scan_rvv10_gap_without_spin_orbit_coupling_eV": 2.75, "spin_orbit_coupling_included": false, "bare_ionisation_energy_eV": 5.32, "bare_electron_affinity_eV": 1.92}, "fit": "6 cells of CaS(100) on 2 of GdScO₃(001), with [011] along [010], in 90.8 Å² and 224 atoms; the film is strained by −1.6% and −4.8% in the plane and +1.2% along its normal", "values": {"valence_offset_eV": 0.73, "conduction_offset_eV": -2.15, "work_of_separation_J_per_m2": 0.97, "shortest_distance_across_A": 2.29, "interface_dipole_eV": -0.57, "alignment": "straddling (type I), with the lower conduction edge in CaS and the higher valence edge in CaS"}, "standard_errors": {}, "definitions": {"valence_offset_eV": "The film's valence edge less the substrate's.", "conduction_offset_eV": "The film's conduction edge less the substrate's.", "work_of_separation_J_per_m2": "The energy to part the interface into two relaxed slabs, with the film still strained.", "shortest_distance_across_A": "The shortest distance between an atom of the substrate and one of the film.", "interface_dipole_eV": "How far joining raises the film's levels against the substrate's, from where a common vacuum level puts them."}, "search": ["the learned potential PET-MAD, with D3's dispersion, relaxed 32 placings, and has a work of separation of 1.03 J/m² for this one", "GdScO₃ ends, before relaxing and in one cell of its face, in O₂, O at 0.4 Å, Gd₂Sc₂ at 1.0 Å, O at 1.7 Å", "CaS ends, before relaxing and in one cell of its face, in CaS, CaS at 2.8 Å", "the potential has no spin, and was given Y in place of Gd"], "other_endings": [], "bonding": "shortest distance across 2.29 Å (Ca–O, the film's atom first); contacts within 1.17 times their covalent radii and 0.7 Å of both atoms' shortest: Ca–O 4.4 per nm² at 2.29–2.32 Å, S–Gd 4.4 per nm² at 2.88–3.21 Å, Ca–Sc 2.2 per nm² at 3.86 Å", "structure": {"cell_A": [[0.0, 7.91, 0.0], [-11.48, 0.0, 0.0], [0.0, 0.0, 51.2]], "symbols": "O O O Gd Sc Sc Gd O O O O O O Gd Sc Sc Gd O O O O O O Gd Sc Sc Gd O O O O O O Gd Sc Sc Gd O O O O O O Gd Sc Sc Gd O O O O O O Gd Sc Sc Gd O O O O O O Gd Sc Sc Gd O O O O O O Gd Sc Sc Gd O O O O O O Gd Sc Sc Gd O O O O O O Gd Sc Sc Gd O O O O O O Gd Sc Sc Gd O O O O O O Gd Sc Sc Gd O O O O O O Gd Sc Sc Gd O O O O O O Gd Sc Sc Gd O O O Ca S Ca S Ca S Ca S Ca S Ca S Ca S Ca S Ca S Ca S Ca S Ca S Ca S Ca S Ca S Ca S Ca S Ca S Ca S Ca S Ca S Ca S Ca S Ca S Ca S Ca S Ca S Ca S Ca S Ca S Ca S Ca S Ca S Ca S Ca S Ca S Ca S Ca S Ca S Ca S Ca S Ca S", "substrate_atoms": 140, "positions_from_the_learned_potential_A": [[-3.65, 3.77, 6.83], [-3.65, 0.19, 6.83], [-5.41, 5.93, 7.09], [-2.65, 1.98, 7.56], [-5.51, 7.87, 7.61], [-5.52, 4.0, 7.6], [-3.13, 5.93, 7.61], [-0.37, 1.98, 7.88], [-1.66, 4.5, 8.67], [-1.66, 7.36, 8.67], [-4.65, 4.39, 9.36], [-4.65, 7.46, 9.36], [-3.21, 1.98, 9.63], [-0.37, 5.93, 10.14], [-2.83, 7.89, 10.3], [-2.83, 3.97, 10.3], [-5.37, 1.98, 10.41], [-2.53, 5.93, 11.0], [-1.12, 3.38, 11.34], [-1.12, 0.58, 11.34], [-3.98, 3.44, 11.96], [-3.98, 0.51, 11.96], [-5.44, 5.93, 12.32], [-2.51, 1.98, 12.9], [-5.74, 0.0, 13.0], [-5.74, 3.95, 13.0], [-3.23, 5.93, 13.1], [-0.3, 1.98, 13.68], [-1.76, 4.47, 14.04], [-1.76, 7.4, 14.04], [-4.63, 4.47, 14.68], [-4.63, 7.4, 14.68], [-3.17, 1.98, 15.04], [-0.36, 5.93, 15.62], [-2.87, 0.0, 15.72], [-2.87, 3.95, 15.72], [-5.38, 1.98, 15.82], [-2.57, 5.93, 16.4], [-1.11, 3.44, 16.76], [-1.11, 0.51, 16.76], [-3.98, 3.44, 17.41], [-3.98, 0.51, 17.41], [-5.44, 5.93, 17.77], [-2.51, 1.98, 18.35], [-5.74, 0.0, 18.45], [-5.74, 3.95, 18.45], [-3.23, 5.93, 18.55], [-0.3, 1.98, 19.13], [-1.76, 4.47, 19.49], [-1.76, 7.4, 19.49], [-4.56, 4.52, 20.09], [-4.56, 7.34, 20.09], [-3.21, 1.98, 20.54], [-0.38, 5.93, 20.99], [-2.88, 7.9, 21.2], [-2.89, 3.97, 21.2], [-5.37, 1.97, 21.34], [-2.58, 5.93, 21.93], [-0.92, 3.75, 21.86], [-0.91, 0.21, 21.86], [-3.98, 3.44, 22.98], [-3.98, 0.5, 22.99], [-5.27, 5.93, 23.88], [-2.68, 1.98, 24.17], [-5.97, 7.9, 23.76], [-5.97, 3.97, 23.76], [-3.02, 5.94, 24.05], [-0.54, 1.98, 23.8], [-1.81, 4.19, 24.75], [-1.8, 7.67, 24.75], [-9.39, 3.77, 6.83], [-9.39, 0.19, 6.83], [-11.15, 5.93, 7.09], [-8.39, 1.98, 7.56], [-11.26, 7.87, 7.61], [-11.26, 4.0, 7.6], [-8.87, 5.93, 7.61], [-6.11, 1.98, 7.88], [-7.4, 4.5, 8.67], [-7.4, 7.36, 8.67], [-10.39, 4.39, 9.36], [-10.39, 7.46, 9.36], [-8.95, 1.98, 9.63], [-6.11, 5.93, 10.14], [-8.57, 7.89, 10.3], [-8.57, 3.97, 10.3], [-11.11, 1.98, 10.41], [-8.27, 5.93, 11.0], [-6.86, 3.38, 11.34], [-6.86, 0.58, 11.34], [-9.72, 3.44, 11.96], [-9.72, 0.51, 11.96], [-11.18, 5.93, 12.32], [-8.25, 1.98, 12.9], [0.0, 0.0, 13.0], [0.0, 3.95, 13.0], [-8.97, 5.93, 13.1], [-6.04, 1.98, 13.68], [-7.5, 4.47, 14.04], [-7.5, 7.4, 14.04], [-10.37, 4.47, 14.68], [-10.37, 7.4, 14.68], [-8.91, 1.98, 15.04], [-6.1, 5.93, 15.62], [-8.61, 0.0, 15.72], [-8.61, 3.95, 15.72], [-11.12, 1.98, 15.82], [-8.31, 5.93, 16.4], [-6.85, 3.44, 16.76], [-6.85, 0.51, 16.76], [-9.72, 3.44, 17.41], [-9.72, 0.51, 17.41], [-11.18, 5.93, 17.77], [-8.25, 1.98, 18.35], [0.0, 0.0, 18.45], [0.0, 3.95, 18.45], [-8.97, 5.93, 18.55], [-6.04, 1.98, 19.13], [-7.5, 4.47, 19.49], [-7.5, 7.4, 19.49], [-10.28, 4.52, 20.07], [-10.28, 7.35, 20.07], [-8.9, 1.98, 20.5], [-6.14, 5.93, 20.93], [-8.62, 7.91, 21.17], [-8.62, 3.95, 21.17], [-11.11, 1.98, 21.28], [-8.28, 5.93, 21.88], [-6.62, 3.79, 21.93], [-6.62, 0.16, 21.93], [-9.71, 3.4, 22.86], [-9.71, 0.55, 22.86], [-11.09, 5.93, 23.25], [-8.53, 1.98, 24.19], [-0.12, 0.01, 23.63], [-0.13, 3.95, 23.63], [-8.92, 5.93, 23.94], [-6.29, 1.98, 23.93], [-7.83, 4.16, 24.75], [-7.83, 7.7, 24.75], [-0.86, 0.0, 44.29], [-10.43, 1.98, 44.37], [-10.42, 1.98, 41.49], [-0.86, 0.0, 41.46], [-0.86, 0.0, 38.61], [-10.43, 1.98, 38.61], [-10.43, 1.98, 35.73], [-0.86, 0.0, 35.73], [-0.86, 0.0, 32.86], [-10.43, 1.98, 32.86], [-10.42, 1.98, 29.91], [-0.84, 0.01, 29.86], [-0.97, 7.86, 26.89], [-10.31, 1.98, 26.58], [-8.51, 0.0, 44.29], [-6.6, 1.98, 44.37], [-6.6, 1.98, 41.49], [-8.51, 0.0, 41.46], [-8.52, 0.0, 38.61], [-6.6, 1.98, 38.61], [-6.6, 1.98, 35.73], [-8.52, 0.0, 35.73], [-8.52, 0.0, 32.86], [-6.6, 1.98, 32.86], [-6.64, 1.98, 30.03], [-8.55, 7.9, 29.96], [-8.4, 7.84, 27.02], [-6.58, 1.98, 27.23], [-4.69, 0.0, 44.29], [-2.77, 1.98, 44.37], [-2.77, 1.98, 41.49], [-4.69, 0.0, 41.46], [-4.69, 0.0, 38.61], [-2.78, 1.98, 38.61], [-2.78, 1.98, 35.73], [-4.69, 0.0, 35.73], [-4.69, 0.0, 32.86], [-2.78, 1.98, 32.86], [-2.74, 1.98, 30.01], [-4.67, 0.02, 30.1], [-4.74, 7.9, 27.41], [-2.87, 1.98, 27.0], [-0.86, 3.96, 44.29], [-10.43, 5.93, 44.37], [-10.42, 5.94, 41.49], [-0.86, 3.96, 41.46], [-0.86, 3.96, 38.61], [-10.43, 5.93, 38.61], [-10.43, 5.93, 35.73], [-0.86, 3.96, 35.73], [-0.86, 3.96, 32.86], [-10.43, 5.93, 32.86], [-10.43, 5.93, 29.93], [-0.84, 3.95, 29.86], [-0.97, 4.0, 26.89], [-10.41, 5.93, 26.62], [-8.51, 3.96, 44.29], [-6.6, 5.93, 44.37], [-6.6, 5.94, 41.49], [-8.51, 3.96, 41.46], [-8.52, 3.96, 38.61], [-6.6, 5.93, 38.61], [-6.6, 5.93, 35.73], [-8.52, 3.96, 35.73], [-8.52, 3.96, 32.86], [-6.6, 5.93, 32.86], [-6.63, 5.93, 30.06], [-8.55, 3.96, 29.96], [-8.39, 4.02, 27.02], [-6.52, 5.93, 27.35], [-4.69, 3.96, 44.29], [-2.77, 5.93, 44.37], [-2.77, 5.94, 41.49], [-4.69, 3.96, 41.46], [-4.69, 3.96, 38.61], [-2.78, 5.93, 38.61], [-2.78, 5.93, 35.73], [-4.69, 3.96, 35.73], [-4.69, 3.96, 32.86], [-2.78, 5.93, 32.86], [-2.75, 5.93, 30.01], [-4.67, 3.94, 30.1], [-4.74, 3.96, 27.41], [-2.9, 5.93, 27.21]], "relaxed_positions_A": [[-3.65, 3.77, 6.83], [-3.65, 0.19, 6.83], [-5.41, 5.93, 7.09], [-2.65, 1.98, 7.56], [-5.51, 7.87, 7.61], [-5.52, 4.0, 7.6], [-3.13, 5.93, 7.61], [-0.37, 1.98, 7.88], [-1.66, 4.5, 8.67], [-1.66, 7.36, 8.67], [-4.65, 4.39, 9.36], [-4.65, 7.46, 9.36], [-3.21, 1.98, 9.63], [-0.37, 5.93, 10.14], [-2.83, 7.89, 10.3], [-2.83, 3.97, 10.3], [-5.37, 1.98, 10.41], [-2.53, 5.93, 11.0], [-1.12, 3.38, 11.34], [-1.12, 0.58, 11.34], [-3.98, 3.44, 11.96], [-3.98, 0.51, 11.96], [-5.44, 5.93, 12.32], [-2.51, 1.98, 12.9], [-5.74, 0.0, 13.0], [-5.74, 3.95, 13.0], [-3.23, 5.93, 13.1], [-0.3, 1.98, 13.68], [-1.76, 4.47, 14.04], [-1.76, 7.4, 14.04], [-4.63, 4.47, 14.68], [-4.63, 7.4, 14.68], [-3.17, 1.98, 15.04], [-0.36, 5.93, 15.62], [-2.87, 0.0, 15.72], [-2.87, 3.95, 15.72], [-5.38, 1.98, 15.82], [-2.57, 5.93, 16.4], [-1.11, 3.44, 16.76], [-1.11, 0.51, 16.76], [-3.98, 3.44, 17.41], [-3.98, 0.51, 17.41], [-5.44, 5.93, 17.77], [-2.51, 1.98, 18.35], [-5.74, 0.0, 18.45], [-5.74, 3.95, 18.45], [-3.23, 5.93, 18.55], [-0.3, 1.98, 19.13], [-1.76, 4.47, 19.49], [-1.76, 7.4, 19.49], [-4.57, 4.49, 20.1], [-4.57, 7.37, 20.1], [-3.19, 1.98, 20.58], [-0.39, 5.93, 21.0], [-2.9, 7.9, 21.2], [-2.9, 3.96, 21.2], [-5.39, 1.98, 21.36], [-2.61, 5.93, 21.9], [-0.96, 3.73, 21.92], [-0.96, 0.22, 21.92], [-3.98, 3.48, 23.02], [-3.98, 0.47, 23.02], [-5.34, 5.93, 23.79], [-2.64, 1.98, 24.2], [-5.98, 7.9, 23.8], [-5.98, 3.96, 23.8], [-3.05, 5.93, 24.05], [-0.45, 1.98, 23.87], [-1.79, 4.18, 24.8], [-1.79, 7.68, 24.8], [-9.39, 3.77, 6.83], [-9.39, 0.19, 6.83], [-11.15, 5.93, 7.09], [-8.39, 1.98, 7.56], [-11.26, 7.87, 7.61], [-11.26, 4.0, 7.6], [-8.87, 5.93, 7.61], [-6.11, 1.98, 7.88], [-7.4, 4.5, 8.67], [-7.4, 7.36, 8.67], [-10.39, 4.39, 9.36], [-10.39, 7.46, 9.36], [-8.95, 1.98, 9.63], [-6.11, 5.93, 10.14], [-8.57, 7.89, 10.3], [-8.57, 3.97, 10.3], [-11.11, 1.98, 10.41], [-8.27, 5.93, 11.0], [-6.86, 3.38, 11.34], [-6.86, 0.58, 11.34], [-9.72, 3.44, 11.96], [-9.72, 0.51, 11.96], [-11.18, 5.93, 12.32], [-8.25, 1.98, 12.9], [0.0, 0.0, 13.0], [0.0, 3.95, 13.0], [-8.97, 5.93, 13.1], [-6.04, 1.98, 13.68], [-7.5, 4.47, 14.04], [-7.5, 7.4, 14.04], [-10.37, 4.47, 14.68], [-10.37, 7.4, 14.68], [-8.91, 1.98, 15.04], [-6.1, 5.93, 15.62], [-8.61, 0.0, 15.72], [-8.61, 3.95, 15.72], [-11.12, 1.98, 15.82], [-8.31, 5.93, 16.4], [-6.85, 3.44, 16.76], [-6.85, 0.51, 16.76], [-9.72, 3.44, 17.41], [-9.72, 0.51, 17.41], [-11.18, 5.93, 17.77], [-8.25, 1.98, 18.35], [0.0, 0.0, 18.45], [0.0, 3.95, 18.45], [-8.97, 5.93, 18.55], [-6.04, 1.98, 19.13], [-7.5, 4.47, 19.49], [-7.5, 7.4, 19.49], [-10.3, 4.48, 20.09], [-10.3, 7.38, 20.09], [-8.86, 1.98, 20.55], [-6.14, 5.93, 21.0], [-8.62, 7.91, 21.17], [-8.62, 3.95, 21.17], [-11.11, 1.98, 21.3], [-8.32, 5.93, 21.86], [-6.66, 3.8, 21.98], [-6.66, 0.16, 21.98], [-9.71, 3.44, 22.89], [-9.71, 0.51, 22.89], [-11.12, 5.93, 23.29], [-8.54, 1.98, 24.22], [-0.12, -0.0, 23.67], [-0.12, 3.96, 23.67], [-8.92, 5.93, 23.96], [-6.26, 1.98, 23.95], [-7.82, 4.15, 24.81], [-7.82, 7.71, 24.81], [-0.85, -0.0, 44.34], [-10.42, 1.98, 44.42], [-10.42, 1.98, 41.54], [-0.85, 0.0, 41.51], [-0.86, -0.0, 38.66], [-10.42, 1.98, 38.66], [-10.42, 1.98, 35.78], [-0.86, -0.0, 35.78], [-0.86, -0.0, 32.91], [-10.42, 1.98, 32.91], [-10.41, 1.98, 29.9], [-0.84, 0.01, 29.93], [-0.96, 7.86, 26.93], [-10.31, 1.98, 26.73], [-8.51, -0.0, 44.34], [-6.59, 1.98, 44.42], [-6.59, 1.98, 41.54], [-8.51, 0.0, 41.51], [-8.51, -0.0, 38.66], [-6.6, 1.98, 38.66], [-6.6, 1.98, 35.78], [-8.51, -0.0, 35.78], [-8.51, -0.0, 32.91], [-6.6, 1.98, 32.91], [-6.63, 1.98, 30.07], [-8.54, 7.9, 30.02], [-8.38, 7.84, 27.06], [-6.56, 1.98, 27.27], [-4.68, -0.0, 44.34], [-2.77, 1.98, 44.42], [-2.77, 1.98, 41.54], [-4.68, 0.0, 41.51], [-4.68, -0.0, 38.66], [-2.77, 1.98, 38.66], [-2.77, 1.98, 35.78], [-4.68, -0.0, 35.78], [-4.68, -0.0, 32.91], [-2.77, 1.98, 32.91], [-2.73, 1.98, 30.05], [-4.67, 0.02, 30.15], [-4.72, 7.91, 27.45], [-2.86, 1.98, 27.07], [-0.85, 3.95, 44.34], [-10.42, 5.93, 44.42], [-10.42, 5.93, 41.54], [-0.85, 3.96, 41.51], [-0.86, 3.95, 38.66], [-10.42, 5.93, 38.66], [-10.42, 5.93, 35.78], [-0.86, 3.95, 35.78], [-0.86, 3.95, 32.91], [-10.42, 5.93, 32.91], [-10.42, 5.93, 29.95], [-0.84, 3.95, 29.93], [-0.96, 4.0, 26.93], [-10.4, 5.93, 26.69], [-8.51, 3.95, 44.34], [-6.59, 5.93, 44.42], [-6.59, 5.93, 41.54], [-8.51, 3.96, 41.51], [-8.51, 3.95, 38.66], [-6.6, 5.93, 38.66], [-6.6, 5.93, 35.78], [-8.51, 3.95, 35.78], [-8.51, 3.95, 32.91], [-6.6, 5.93, 32.91], [-6.61, 5.93, 30.1], [-8.54, 3.96, 30.02], [-8.38, 4.02, 27.06], [-6.5, 5.93, 27.37], [-4.68, 3.95, 44.34], [-2.77, 5.93, 44.42], [-2.77, 5.93, 41.54], [-4.68, 3.96, 41.51], [-4.68, 3.95, 38.66], [-2.77, 5.93, 38.66], [-2.77, 5.93, 35.78], [-4.68, 3.95, 35.78], [-4.68, 3.95, 32.91], [-2.77, 5.93, 32.91], [-2.75, 5.93, 30.06], [-4.67, 3.94, 30.15], [-4.72, 3.95, 27.45], [-2.9, 5.93, 27.26]], "largest_force_eV_per_A": 0.013}, "notes_on_the_results": {"warnings": ["In the slab of CaS, the elements' potentials have shifted from the bulk's by amounts that differ by 0.26 eV, and their mean places its edges."]}, "run_times": ["structure search with the learned potential PET-MAD and D3 (224 atoms): 276 s on 16 vCPUs (Intel Xeon).", "r²SCAN+rVV10 potentials and edges of a bulk crystal in our DFT code (20 atoms): 10 s on 16 vCPUs (AMD EPYC).", "HSE06 band edges of a bulk crystal in our DFT code (20 atoms): 62 s on 60 vCPUs (AMD EPYC).", "r²SCAN+rVV10 potentials and edges of a bulk crystal in our DFT code (2 atoms): 4 s on 16 vCPUs (AMD EPYC).", "HSE06 band edges of a bulk crystal in our DFT code (2 atoms): 10 s on 16 vCPUs (Intel Xeon).", "r²SCAN+rVV10 relaxation of a slab in our DFT code, 3 runs (140 to 224 atoms): 1,938 to 4,806 s each on 16 vCPUs (Intel Xeon).", "r²SCAN+rVV10 single point of a slab in our DFT code, 2 runs (140 to 224 atoms): 427 to 1,405 s each on 16 vCPUs (Intel Xeon).", "r²SCAN+rVV10 relaxation of a slab in our DFT code (84 atoms): 185 s on 16 vCPUs (Intel Xeon).", "r²SCAN+rVV10 single point of a slab in our DFT code (84 atoms): 88 s on 16 vCPUs (Intel Xeon)."]}